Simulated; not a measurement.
{"series": "Pairs of Mg on a site of Zr with a defect on a site of O in monoclinic ZrO2, at the charge -2", "what_changes": "the partner", "about": "These values are gathered from the members' own records, and the series may have further members that aren't given here. A pair of members is compared in the methods that have both. The methods disagree on it if two put it in opposite orders, each by more than any stated margin, and it's otherwise too close to tell if one is within that margin. Signs are counted likewise. A percentage is null where the mean size is within the margin. Agreement between methods doesn't show that they're right.", "quantities": [{"quantity": "the relaxation volume with the Fermi level tied to the valence band's edge, in Å³", "methods_and_checks": ["Plane-wave PAW DFT, from supercells' stresses, with each method on its own lattice. Against measurements, and as a share of their mean size, HSE06 missed the volumes of 12 dopants in Si, Ge, GaAs and diamond by 20% on average, the pressure shifts of 16 levels in Si, Ge, GaAs and InP by 19%, and the traceless dipoles of 6 defects in Si and diamond by 26%, with every clear sign right. Most of those levels' shifts are largely the band's own. No other host was checked, and so no oxide or nitride."], "members": [{"member": "Cl on a site of O", "HSE06": 8.9, "DD-r²SCAN": 10.9, "r²SCAN": 10.5}, {"member": "a vacancy of O", "HSE06": -0.7, "DD-r²SCAN": 0.8, "r²SCAN": 0.5}], "agreement": {"margin": 0.7, "all methods": {"on_each_member's_sign": {"agree": 1, "disagree": 0, "too_close_to_tell": 1}, "on_each_pair's_order": {"agree": 1, "disagree": 0}}, "DD-r²SCAN against HSE06": {"on_each_member's_sign": {"agree": 1, "disagree": 0, "too_close_to_tell": 1}, "on_each_pair's_order": {"agree": 1, "disagree": 0}, "mean_difference": 1.75, "mean_absolute_difference_as_percent_of_the_mean_size": 36.5, "mean_absolute_difference_in_changes_between_members_as_percent_of_their_mean_size": 5.2}, "r²SCAN against HSE06": {"on_each_member's_sign": {"agree": 1, "disagree": 0, "too_close_to_tell": 1}, "on_each_pair's_order": {"agree": 1, "disagree": 0}, "mean_difference": 1.4, "mean_absolute_difference_as_percent_of_the_mean_size": 29.2, "mean_absolute_difference_in_changes_between_members_as_percent_of_their_mean_size": 4.2}}}]}